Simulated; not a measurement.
{"material": "amorphous Si₆₁Y₂₆Al₁₃ oxide", "family": "silicate, aluminate and oxynitride glasses", "design": {"Al": 13, "Mg": 0, "Sr": 0, "La": 0, "Y": 26, "Sc": 0, "Ta": 0, "Ti": 0, "nitrogen": 0}, "nominal_atomic_percent": {"Si": 21.75, "Y": 9.27, "Al": 4.63, "O": 64.35}, "method": "One small cell of this glass, which a learned potential quenched from the melt. r²SCAN in the DFT code relaxed the atoms without spin, in a cell whose volume the potential had set, and HSE06 was run on the result. A gap lies between a cell's highest filled and lowest empty levels at Γ, so tail and defect states count. The formation energy is from the elements' crystals and O₂ and N₂ molecules, with no correction. The quench is many orders of magnitude faster than any real melt's, and the glass has no hydrogen or pores, so a deposited film may be denser or lighter. This composition may crystallise or unmix when it is really melted.", "check_against_measurements": "None of these values has been checked against measurements.", "atoms_in_the_cell": {"Al": 4, "O": 52, "Si": 17, "Y": 8}, "shows_crystalline_order": false, "formation_energy_ev_per_atom": -3.167, "r2scan_gap_ev": 4.912, "hse06_gap_ev": 6.019, "relaxation": {"converged": true, "steps": 6, "energy_change_ev": -0.108, "largest_force_left_ev_per_angstrom": 0.069}, "structure_from_the_learned_potential": {"cubic_cell_side_angstrom": 10.437, "positions_angstrom": {"Al": [[7.44, 4.072, 3.181], [8.958, 1.042, 9.518], [6.266, 6.611, 4.406], [7.859, 7.733, 6.791]], "O": [[10.061, 1.0, 8.15], [7.296, 0.924, 9.209], [8.448, 4.845, 9.626], [4.069, 4.166, 0.253], [6.759, 8.813, 1.559], [8.547, 2.919, 3.891], [5.961, 4.533, 8.983], [4.768, 0.832, 4.392], [5.625, 5.504, 5.563], [2.943, 10.146, 8.385], [3.649, 9.326, 5.95], [3.52, 4.921, 8.125], [9.363, 2.472, 0.045], [8.858, 3.314, 7.164], [4.543, 7.571, 0.821], [2.57, 7.057, 2.462], [3.325, 1.464, 6.433], [7.088, 7.93, 5.227], [2.263, 2.298, 0.514], [9.186, 10.287, 0.364], [5.755, 9.204, 9.518], [0.199, 1.733, 3.059], [5.806, 3.35, 3.888], [0.057, 7.882, 0.29], [5.401, 3.018, 6.433], [7.653, 3.599, 1.502], [3.779, 9.533, 2.41], [10.268, 1.712, 5.584], [5.577, 0.5, 7.408], [1.257, 5.874, 9.037], [1.302, 10.322, 0.073], [8.451, 10.263, 3.747], [7.344, 5.719, 3.434], [4.192, 2.477, 8.683], [0.906, 3.155, 7.73], [0.413, 9.607, 2.295], [6.74, 6.82, 10.169], [6.382, 1.196, 2.477], [7.599, 6.247, 7.733], [5.018, 7.513, 3.501], [0.396, 4.142, 4.558], [2.265, 4.484, 2.099], [0.668, 7.654, 4.551], [10.058, 4.834, 1.204], [1.251, 8.816, 6.822], [3.907, 2.343, 2.351], [7.59, 9.198, 7.646], [1.538, 6.117, 6.537], [3.22, 7.505, 7.925], [2.126, 0.342, 4.313], [9.604, 7.203, 6.717], [3.484, 4.173, 4.851]], "Si": [[0.625, 7.486, 6.124], [6.571, 10.144, 8.456], [8.908, 3.975, 0.528], [2.833, 8.981, 7.349], [3.415, 0.342, 5.243], [5.205, 1.932, 3.235], [10.087, 2.296, 7.121], [5.003, 4.081, 5.272], [3.106, 3.396, 1.312], [0.103, 9.411, 0.699], [2.444, 6.091, 7.973], [3.936, 7.924, 2.31], [10.136, 2.748, 4.248], [7.083, 5.667, 9.129], [4.706, 1.826, 7.249], [6.001, 8.161, 0.317], [4.45, 4.049, 9.126]], "Y": [[8.56, 1.254, 2.102], [0.036, 9.943, 4.374], [1.877, 1.414, 8.979], [2.005, 5.467, 4.082], [2.183, 0.56, 2.044], [9.843, 5.094, 7.763], [1.196, 6.184, 0.822], [6.444, 9.481, 3.547]]}}, "structure_relaxed_by_dft": {"cubic_cell_side_angstrom": 10.437, "positions_angstrom": {"Al": [[7.479, 4.089, 3.221], [8.956, 1.038, 9.525], [6.276, 6.605, 4.41], [7.844, 7.723, 6.794]], "O": [[10.057, 1.01, 8.154], [7.29, 0.904, 9.232], [8.454, 4.875, 9.651], [4.02, 4.215, 0.22], [6.717, 8.821, 1.527], [8.553, 2.901, 3.913], [5.984, 4.509, 9.001], [4.745, 0.865, 4.396], [5.611, 5.506, 5.569], [2.919, 10.147, 8.381], [3.65, 9.359, 5.941], [3.581, 4.953, 8.077], [9.352, 2.487, 0.025], [8.85, 3.328, 7.132], [4.485, 7.577, 0.815], [2.55, 7.062, 2.49], [3.317, 1.486, 6.45], [7.074, 7.935, 5.233], [2.256, 2.305, 0.523], [9.203, 10.295, 0.39], [5.711, 9.188, 9.491], [0.169, 1.71, 3.048], [5.826, 3.367, 3.901], [0.094, 7.907, 0.235], [5.428, 3.014, 6.449], [7.696, 3.617, 1.539], [3.804, 9.525, 2.436], [10.256, 1.675, 5.595], [5.568, 0.495, 7.424], [1.319, 5.853, 9.051], [1.305, 10.361, 0.085], [8.455, 10.216, 3.673], [7.38, 5.732, 3.457], [4.195, 2.493, 8.684], [0.876, 3.166, 7.73], [0.485, 9.553, 2.286], [6.696, 6.824, 10.165], [6.365, 1.184, 2.496], [7.589, 6.229, 7.731], [5.034, 7.497, 3.481], [0.402, 4.1, 4.56], [2.287, 4.479, 2.123], [0.649, 7.615, 4.544], [10.108, 4.818, 1.183], [1.247, 8.806, 6.8], [3.939, 2.372, 2.333], [7.593, 9.193, 7.661], [1.541, 6.114, 6.533], [3.235, 7.521, 7.899], [2.102, 0.372, 4.334], [9.596, 7.192, 6.712], [3.487, 4.118, 4.873]], "Si": [[0.622, 7.472, 6.113], [6.564, 10.13, 8.471], [8.93, 3.98, 0.541], [2.825, 8.997, 7.331], [3.395, 0.378, 5.244], [5.216, 1.958, 3.247], [10.071, 2.298, 7.116], [5.008, 4.078, 5.293], [3.11, 3.408, 1.306], [0.121, 9.418, 0.69], [2.465, 6.101, 7.955], [3.919, 7.912, 2.327], [10.138, 2.709, 4.261], [7.086, 5.673, 9.148], [4.703, 1.826, 7.256], [5.937, 8.159, 0.305], [4.46, 4.068, 9.11]], "Y": [[8.543, 1.276, 2.108], [0.016, 9.899, 4.331], [1.853, 1.428, 8.984], [2.008, 5.422, 4.094], [2.206, 0.552, 2.052], [9.84, 5.081, 7.776], [1.223, 6.221, 0.813], [6.412, 9.475, 3.509]]}}, "run_times": ["a learned potential's quench at 7 K/ps in LAMMPS, 4 melts to a run, 4 runs (401 atoms): 2,961 to 3,588 s each on 4 vCPUs (AMD EPYC).", "a learned potential's quench of 6 small cells in LAMMPS (81 atoms): 207 s on 4 vCPUs (AMD EPYC).", "r²SCAN relaxation, 6 runs (79 to 84 atoms): 24 to 106 s each on 16 vCPUs (AMD EPYC, Intel Xeon).", "r²SCAN single point, 6 runs (79 to 84 atoms): 8 to 12 s each on 16 vCPUs (Intel Xeon).", "HSE06 single point, 6 runs (79 to 84 atoms): 21 to 36 s each on 16 vCPUs (Intel Xeon)."]}